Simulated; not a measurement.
{"property": "segregation of a dopant, solute or vacancy to a planar fault", "host": "Mo", "host_structure": "bcc", "fault": "coherent twin boundary on (1 1 2)", "guest": "Ru on a site of Mo", "series": ["Guests on sites of Mo at the coherent twin boundary on (1 1 2) in bcc Mo"], "definition": "A segregation energy is that of the cell with the guest at a site, less that with it at the reference, 9.0 Å from the fault's middle. A negative one means that the fault binds the guest. The crystal is mirrored across the boundary.", "method": "r²SCAN, with plane waves and PAW, in a fixed periodic cell of 168 sites, in which the faults lie 18 Å apart and the guest 8.9 Å from its images. The learned potential PET-MAD, which knows no charge, relaxed 15 starts, with the guest or its neighbours pushed off each site. r²SCAN relaxed every atom, from each ideal site, keeping each start's symmetry, with each grain's centre held sideways, and also the joint centre of the two twin planes. The plane waves faded out smoothly about a cutoff of 450 eV, with Gaussian smearing of 0.2 eV, and energies are taken to zero width. It was relaxed on 4×4×1 k-points, and its energy is on 7×7×2. The DFT code's search for lower electronic states ran on each final structure, on the coarser mesh, and included magnetic ones. PBEsol and RPBE repeated the main sites as single points on r²SCAN's structures, at 360 and 360 eV. The structures were scaled by 0.993 for PBEsol and 1.008 for RPBE, which brings the pure host to that functional's own volume. There is no spin–orbit coupling, and no vibration or temperature. Neighbours are listed out to 3.33 Å, or to 1.22 times the nearest one's distance if that is more.", "known_errors": "These segregation energies haven't been checked against measurements. Wider or longer cells, or denser k-meshes, moved the energies of ten substitutional solutes in nonmagnetic elemental metals by 0.005 eV (5%) on average, and at most by 0.02. Larger cells weren't tried in compounds. A search with three times the starts and no symmetry changed one of 13 cases drawn at random, none of them an interstitial, by over 0.01 eV. That was Ni in TiN, by 0.06, which can leave its site in several directions. A metal's expansion is an estimate, corrected by the finer mesh's stress and a guessed stiffness, and can differ by 0.05 Å from its relaxed structure's.", "segregation_energy_on_the_site_nearest_the_fault's_middle_eV": {"r2SCAN": -0.41, "PBEsol": -0.392, "RPBE": -0.379}, "agreement": "The methods agree on the sign. They span 0.031, or 8% of their mean size.", "lowest_site_near_the_fault": {"height_ang": -1.36, "segregation_energy_eV": {"r2SCAN": -0.446, "PBEsol": -0.438, "RPBE": -0.419}}, "sites": [{"height_ang": 0.0, "segregation_energy_eV": {"r2SCAN": -0.41, "PBEsol": -0.392, "RPBE": -0.379}, "r2SCAN": {"without_the_guest": {"neighbours_ang": "2 Mo at 2.729, 2 Mo at 2.762, 4 Mo at 2.767, 4 Mo at 3.171, 2 Mo at 3.186", "bader_charge_e": 0.0}, "neighbours_ang": "1 Mo at 2.728, 2 Mo at 2.733, 4 Mo at 2.764, 1 Mo at 2.782, 4 Mo at 3.134, 2 Mo at 3.192", "move_off_the_site_ang": 0.03, "bader_charge_e": -0.84, "segregation_on_the_coarser_mesh_eV": -0.401}}, {"height_ang": -1.36, "segregation_energy_eV": {"r2SCAN": -0.446, "PBEsol": -0.438, "RPBE": -0.419}, "r2SCAN": {"without_the_guest": {"neighbours_ang": "1 Mo at 2.698, 3 Mo at 2.711, 2 Mo at 2.729, 2 Mo at 2.767, 1 Mo at 3.130, 2 Mo at 3.143, 2 Mo at 3.171", "bader_charge_e": -0.02}, "neighbours_ang": "2 Mo at 2.681, 2 Mo at 2.687, 1 Mo at 2.707, 1 Mo at 2.770, 2 Mo at 2.811, 1 Mo at 3.049, 2 Mo at 3.115, 2 Mo at 3.130", "move_off_the_site_ang": 0.07, "bader_charge_e": -0.86, "segregation_on_the_coarser_mesh_eV": -0.452}}, {"height_ang": -2.61, "segregation_energy_eV": {"r2SCAN": -0.148}, "r2SCAN": {"without_the_guest": {"neighbours_ang": "2 Mo at 2.711, 1 Mo at 2.719, 2 Mo at 2.729, 2 Mo at 2.734, 1 Mo at 2.762, 4 Mo at 3.143, 1 Mo at 3.150, 1 Mo at 3.186", "bader_charge_e": 0.01}, "neighbours_ang": "3 Mo at 2.721, 3 Mo at 2.746, 1 Mo at 2.758, 1 Mo at 2.769, 2 Mo at 3.101, 1 Mo at 3.115, 2 Mo at 3.124, 1 Mo at 3.166", "move_off_the_site_ang": 0.02, "bader_charge_e": -0.85, "segregation_on_the_coarser_mesh_eV": -0.16}}, {"height_ang": -7.75, "segregation_energy_eV": {"r2SCAN": 0.002}, "r2SCAN": {"without_the_guest": {"neighbours_ang": "7 Mo at 2.728, 1 Mo at 2.735, 6 Mo at 3.150", "bader_charge_e": 0.0}, "neighbours_ang": "1 Mo at 2.734, 6 Mo at 2.744, 1 Mo at 2.749, 5 Mo at 3.118, 1 Mo at 3.122", "move_off_the_site_ang": 0.0, "bader_charge_e": -0.86, "segregation_on_the_coarser_mesh_eV": 0.0}}, {"height_ang": -9.04, "role": "the reference", "stands_at_eV": 0.0, "r2SCAN": {"without_the_guest": {"neighbours_ang": "8 Mo at 2.728, 6 Mo at 3.150", "bader_charge_e": 0.0}, "neighbours_ang": "4 Mo at 2.741, 4 Mo at 2.744, 6 Mo at 3.118", "move_off_the_site_ang": 0.0, "bader_charge_e": -0.86}}], "relaxation_volume_at_the_reference_from_the_cell's_pressure_r2SCAN_ang3": -1.8, "clean_fault_r2SCAN": {"energy_mJ_per_m2": 637, "expansion_along_the_normal_ang": 0.07, "volume_for_each_site_ang3": 15.7}, "perfect_crystal_r2SCAN": {"space_group": "Im-3m (229)", "unstrained_cell_to_which_the_indices_refer": {"a_ang": 3.151, "b_ang": 3.151, "c_ang": 3.151, "alpha": 90.0, "beta": 90.0, "gamma": 90.0}, "bulk_modulus_at_fixed_shape_and_sites_GPa": 272}, "structures_r2SCAN": {"about": "The atoms are those nearest the guest, in Å from it, with z along the fault's normal.", "cell_ang": [[0.0, -8.912, 0.0], [8.186, 4.456, 0.0], [0.0, 0.0, 36.151]], "at_a_height_of_0.0_ang": ["Ru 0.000 0.000 0.000", "Mo -2.728 0.000 0.000", "Mo -0.859 0.000 -2.594", "Mo -0.859 0.000 2.594", "Mo 0.962 -2.218 -1.341", "Mo 0.962 -2.218 1.341", "Mo 0.962 2.218 -1.341", "Mo 0.962 2.218 1.341", "Mo 2.782 0.000 0.000", "Mo -1.757 2.221 -1.344", "Mo -1.757 2.221 1.344", "Mo -1.757 -2.221 -1.344", "Mo -1.757 -2.221 1.344", "Mo 1.859 0.000 -2.594", "Mo 1.859 0.000 2.594", "Mo -3.591 0.000 -2.600", "Mo -3.591 0.000 2.600", "Mo 0.055 4.456 0.000", "Mo 0.056 -2.223 -3.887", "Mo 0.056 -2.223 3.887", "Mo 0.056 2.223 -3.887", "Mo 0.056 2.223 3.887", "Mo 3.692 -2.224 -1.357", "Mo 3.692 -2.224 1.357", "Mo 3.692 2.224 -1.357", "Mo 3.692 2.224 1.357"], "at_the_reference": ["Ru 0.000 0.000 0.000", "Mo -0.909 0.000 -2.584", "Mo 0.909 0.000 2.584", "Mo 2.743 0.000 0.001", "Mo -2.743 0.000 -0.001", "Mo -0.916 2.242 1.290", "Mo 0.916 2.242 -1.290", "Mo -0.916 -2.242 1.290", "Mo 0.916 -2.242 -1.290", "Mo -1.801 2.205 -1.270", "Mo 1.801 2.205 1.270", "Mo -1.801 -2.205 -1.270", "Mo 1.801 -2.205 1.270", "Mo -1.805 0.000 2.544", "Mo 1.805 0.000 -2.544", "Mo 3.633 0.000 2.564", "Mo -3.633 0.000 -2.564", "Mo 0.004 2.225 3.854", "Mo -0.004 2.225 -3.854", "Mo 0.004 -2.225 3.854", "Mo -0.004 -2.225 -3.854", "Mo -3.636 -2.225 1.280", "Mo 3.636 2.225 -1.280", "Mo -3.636 2.225 1.280", "Mo 3.636 -2.225 -1.280", "Mo 0.000 -4.456 0.000"]}, "run_times": ["r²SCAN relaxation of the perfect crystal, in the DFT code (1 atoms): 13 s on 8 vCPUs (AMD EPYC).", "a search of a boundary's structures on the learned potential PET-MAD (28 atoms): 36 s on 16 vCPUs (Intel Xeon).", "r²SCAN relaxation of a fault, with single points of it and of the perfect crystal, in the DFT code, in which at least one calculation stopped for want of memory (28 atoms): 1,728 s on 16 vCPUs (AMD EPYC).", "a search of a guest's sites and forms on the learned potential PET-MAD (168 atoms): 38 s on 16 vCPUs (Intel Xeon).", "r²SCAN runs of the wide cell without a guest, in the DFT code, 2 runs (168 atoms): 218 to 1,948 s each on 16 vCPUs (AMD EPYC).", "r²SCAN relaxation and single point of a guest at one site, in the DFT code, 5 runs (168 atoms): 1,897 to 2,876 s each on 32 vCPUs (AMD EPYC, Intel Xeon).", "PBEsol search for the perfect crystal's volume, in the DFT code (1 atoms): 5 s on 8 vCPUs (AMD EPYC).", "PBEsol single points on r²SCAN's structures, in the DFT code, 3 runs (168 atoms): 1,121 to 1,646 s each on 16 vCPUs (Intel Xeon).", "RPBE search for the perfect crystal's volume, in the DFT code (1 atoms): 6 s on 8 vCPUs (AMD EPYC).", "RPBE single points on r²SCAN's structures, in the DFT code, 3 runs (168 atoms): 1,451 to 1,939 s each on 16 vCPUs (AMD EPYC, Intel Xeon)."]}